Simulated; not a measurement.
{"film": "amorphous InGaZnO₄ (cooled at 3 K/ps)", "defect": "an oxygen vacancy", "series": "Oxygen vacancies in amorphous InGaZnO₄ (cooled at 3 K/ps), from site to site", "method": "Plane-wave PAW DFT in our DFT code, at the one k-point (¼, ¼, ¼) and at the film's own fixed lattice. r²SCAN found the structures, with the middle of a smooth cutoff at 330 eV in the searches and then at 540 eV. HSE06, DD-PBE0 and HISS are single points at those structures, at 510 eV. DD-PBE0 has 1/ε∞ = 0.275 of exact exchange, by the film's calculated ε∞, and HISS is a double range-separated hybrid. An even number of electrons was relaxed without spin, and then tested for a lower magnetic state in r²SCAN, but in the hybrids only at saddles with a narrow gap. \"HSE06, relaxed\" is no single point, but has each structure converged again in HSE06. At each charge DFT relaxed starting structures about the site, and for a full shell that stayed there a learned potential proposed more. The lowest form at the site was taken, which needn't be the lowest in the cell. Where hops were searched, it then settled, step by step, into any lower minimum that it reaches with its electrons kept, either over less than 0.2 eV or, if that minimum is no hop away, by a way no higher than its lowest hop. Values are for the settled form unless they say otherwise. A vacancy lies at that O site of the perfect film which is left over when all O are matched to those by the least movement, so it can move while trapped electrons stay on some of the same metals. An ionised one often settles at another site, and its main level then includes that move. Annealing, which wasn't done, would let an ionised one find lower sites and the glass close up further about it, and so raise its levels. A hop moves an O or H by over 1.5 Å to another site, or changes what an H is bonded to. It keeps any trapped electrons at every minimum and saddle on its way, and in r²SCAN has a barrier back of at least 0.15 eV. Its barrier is r²SCAN's highest saddle over the start, with no zero-point energy or correction for images. Where it has several, those within 0.1 eV of that one were tested too, and some lower ones, as where its prefactor is large. Its rate adds the waiting time over any of them that lengthens the wait by a quarter or more in some method. An untested one may still be the slowest. A rate is along that one way, and counts no time in any minimum but the start. A hop's end may fall further. A single hop may be undone, so these aren't the activation energies of diffusion. Climbing-image nudged elastic bands (NEBs) ran towards the likeliest neighbouring minima. A saddle was sought at each hump, and any that converged was relaxed down both sides, until saddles, or NEBs with no hump, joined the two ends, or a few rounds had run. The lowest hops found are given, with each sort of end in turn. Rates are from harmonic transition-state theory with quantum modes and no thermal expansion, times Skodje and Truhlar's tunnelling factor for a parabolic barrier. A prefactor is one saddle's rate divided by exp(−barrier/kT), so it includes the zero-point energy, which the barrier leaves out. Every method's rate has r²SCAN's prefactor, in which any other mode within 15 cm⁻¹ of zero counts as 15. The modes are the whole cell's, at the lower cutoff. Structures and charges are r²SCAN's. In, Ga and Zn count as bonded to O within 2.65, 2.35 and 2.5 Å, and to H within 2.45, 2.2 and 2.25. A bond to O is broken or made if it passes that by 0.15 Å on both sides. Coordinates are in Å from the O, the vacant site, the H or the middle of two H.", "film's_making": "The film is modelled by 8 cubic, periodic and stoichiometric cells of 168 atoms, with no surface and no hydrogen of their own. A learned potential cooled each from a melt, at 3 K/ps from 1,900 to 700 K, at no pressure. r²SCAN relaxed the cells to zero pressure, though a cube keeps a shear stress of about 1 GPa, and aged them: it put a vacancy (neutral, and +2) or a proton at each O, or a hydride beside each metal atom, relaxed, undid that and relaxed again, and kept any form that was over 0.04 eV lower with no O–O or metal–metal bond. A wider search can still find lower ones. A sputtered or ALD film isn't made so, and its structure may differ.", "known_errors": "At 34 sites r²SCAN's search was repeated with twice the effort and another seed. Of their 50 lowest barriers, 37 stayed within 0.05 eV. The rest moved by a median of 24%, and three several-fold, mostly as the defect began in another form. At the full cutoff and with opposite finite differences, 12 hops' r²SCAN prefactors moved by 0.08 of a decade (root mean square; 20%), but the harmonic approximation itself wasn't tested. Converged again in cells eight times as large, in r²SCAN at the lower cutoff, 61 barriers moved by 0.10 eV (root mean square; 12% of their mean), and most where the defect rearranges the film widely. Nine more had saddles whose filled level lay over r²SCAN's conduction edge or within 0.3 eV of it, and at least four of those ionised. Even with their electrons kept at the defect, the nine fell by 25% on average (17% in HSE06 at those structures), and two by over 75%. At the same structures, 31 r²SCAN barriers differed in VASP by 0.05 eV (root mean square; 6%). Against the RPA at the same structures, 36 barriers of defects with H were on average 12% lower in r²SCAN, and 7 to 8% in HSE06 and DD-PBE0, while HISS's scattered by 12%. For 24 of bare vacancies, the root mean square difference was 5% in HSE06 and DD-PBE0, 10% in r²SCAN and 14% in HISS. ", "lab_check": "We found no measured barrier or rate that is known to be this defect's, so these values are unchecked. Models of films' anneals and transistors' drift that were built on like calculations have missed their tests against measurements.", "cell": {"atoms": "In24 Ga24 Zn24 O96", "side_Å": 12.95, "film's_density_g/cm³": 5.88}, "site": "cell 2, site 154 (InGa2), an O that was chosen at random, apart from its cell's others", "charges": [{"charge": "+2", "start": {"vacant_O_site_in_the_perfect_film,_which_isn't_the_chosen_one": {"its_metals_(and_how_many_O_each_has)": "Ga at 1.85 Å (4 O), In at 2.13 Å (5 O), In at 2.19 Å (6 O), Zn at 2.38 Å (5 O)", "Bader_charge_e": -1.3, "electron's_potential_energy_over_the_mean_at_O_eV": -0.23}}, "search": "20 relaxations at neighbouring places, 57 NEBs and 59 saddles", "hops": [{"hop": "the vacancy moves", "saddles_on_the_way": 2, "film's_change": {"furthest_move": "Zn by 1.83 Å", "move_over_0.5_Å": "2 Zn, 3 O, 1 Ga and 1 In", "bonds_broken": "1 In–O, 1 Ga–O and 5 Zn–O", "bonds_made": "2 In–O, 1 Ga–O and 2 Zn–O"}, "saddle": {"its_unstable_mode_moves_most": "Ga", "moving_O's_metals": "Zn at 2.05 Å (4 O), Zn at 2.06 Å (4 O), In at 2.09 Å (4 O)", "atoms_within_3.5_Å_of_the_moving_O_xyz": "O 0.00 0.00 0.00; Zn -1.29 1.08 1.17; Zn 0.19 1.62 -1.25; In -0.12 -1.70 1.22; Ga 2.17 -0.65 -1.08; O 2.20 1.14 -1.22; O -1.48 -0.56 2.44; O 2.38 -1.87 0.23; O -1.41 1.56 -2.29; O -1.21 -3.18 0.22", "imaginary_wavenumber_cm⁻¹": 96}, "end": {"metals_about_the_emptied_site": "InZn2"}, "end_over_the_start_eV": {"r²SCAN": 0.16, "HSE06": 0.05, "DD-PBE0": 0.01, "HISS": -0.19, "HSE06, relaxed": 0.04}, "barrier_eV": {"r²SCAN": 0.8, "HSE06": 0.76, "DD-PBE0": 0.75, "HISS": 0.69, "HSE06, relaxed": 0.76}, "barrier's_range_across_methods": {"eV": 0.1, "percent_of_their_mean": 14}, "zero-point_change_eV": 0.03, "rates": {"100 °C": {"prefactor_THz": 0.63, "log10_of_the_rate_per_second": {"r²SCAN": 1.0, "HSE06": 1.5, "DD-PBE0": 1.6, "HISS": 2.4, "HSE06, relaxed": 1.5}, "range_in_decades": 1.4}, "250 °C": {"prefactor_THz": 0.75, "log10_of_the_rate_per_second": {"r²SCAN": 4.2, "HSE06": 4.5, "DD-PBE0": 4.6, "HISS": 5.2, "HSE06, relaxed": 4.5}, "range_in_decades": 1.0}, "400 °C": {"prefactor_THz": 0.8, "log10_of_the_rate_per_second": {"r²SCAN": 5.9, "HSE06": 6.2, "DD-PBE0": 6.3, "HISS": 6.7, "HSE06, relaxed": 6.2}, "range_in_decades": 0.8}}}, {"hop": "the vacancy moves", "saddles_on_the_way": 4, "film's_change": {"furthest_move": "O by 2.02 Å", "move_over_0.5_Å": "7 O, 6 Zn, 3 Ga and 1 In", "bonds_broken": "1 In–O, 3 Ga–O and 6 Zn–O", "bonds_made": "3 In–O, 4 Ga–O and 4 Zn–O"}, "saddle": {"its_unstable_mode_moves_most": "O", "moving_O's_metals": "Zn at 1.91 Å (3 O), In at 2.09 Å (4 O), In at 2.44 Å (6 O)", "atoms_within_3.5_Å_of_the_moving_O_xyz": "O 0.00 0.00 0.00; Zn 0.57 1.45 -1.10; In -0.45 -1.24 1.62; In -0.27 -1.96 -1.42; Zn -0.85 1.78 1.65; O -0.95 -2.76 0.38; O -1.76 -0.84 -2.41; O -0.79 2.20 -2.14; O -1.20 0.18 2.94; O 2.55 1.58 -1.18", "imaginary_wavenumber_cm⁻¹": 145}, "end": {"metals_about_the_emptied_site": "InGaZn"}, "end_over_the_start_eV": {"r²SCAN": 0.23, "HSE06": 0.31, "DD-PBE0": 0.32, "HISS": 0.33, "HSE06, relaxed": 0.3}, "barrier_eV": {"r²SCAN": 1.34, "HSE06": 1.37, "DD-PBE0": 1.39, "HISS": 1.47}, "barrier's_range_across_methods": {"eV": 0.13, "percent_of_their_mean": 9}, "zero-point_change_eV": -0.03, "rates": {"100 °C": {"prefactor_THz": 830.0, "log10_of_the_rate_per_second": {"r²SCAN": -3.2, "HSE06": -3.5, "DD-PBE0": -3.8, "HISS": -4.9}}, "250 °C": {"prefactor_THz": 830.0, "log10_of_the_rate_per_second": {"r²SCAN": 2.0, "HSE06": 1.7, "DD-PBE0": 1.6, "HISS": 0.8}, "range_in_decades": 1.3}, "400 °C": {"prefactor_THz": 840.0, "log10_of_the_rate_per_second": {"r²SCAN": 4.9, "HSE06": 4.7, "DD-PBE0": 4.5, "HISS": 3.9}, "range_in_decades": 1.0}}, "notes": ["At the saddle, relaxing in HSE06 led to another structure, with a move of 0.6 Å, so that has no value."]}, {"hop": "the vacancy moves", "saddles_on_the_way": 2, "film's_change": {"furthest_move": "O by 2.95 Å", "move_over_0.5_Å": "7 O, 6 Zn, 3 In and 3 Ga", "bonds_broken": "3 In–O, 2 Ga–O and 8 Zn–O", "bonds_made": "3 In–O, 4 Ga–O and 7 Zn–O"}, "saddle": {"its_unstable_mode_moves_most": "O", "moving_O's_metals": "In at 1.96 Å (5 O), In at 1.98 Å (4 O)", "atoms_within_3.5_Å_of_the_moving_O_xyz": "O 0.00 0.00 0.00; In 0.10 -1.00 -1.68; In 1.20 0.67 1.43; O -0.44 1.23 2.65; O -1.46 0.19 -2.59; O 2.02 -1.98 -1.38; O 1.37 2.79 1.19; O -3.04 -0.27 1.70", "imaginary_wavenumber_cm⁻¹": 90}, "end": {"metals_about_the_emptied_site": "In3"}, "end_over_the_start_eV": {"r²SCAN": -0.05, "HSE06": -0.07, "DD-PBE0": -0.08, "HISS": -0.12, "HSE06, relaxed": -0.07}, "barrier_eV": {"r²SCAN": 1.45, "HSE06": 1.46, "DD-PBE0": 1.47, "HISS": 1.52, "HSE06, relaxed": 1.46}, "barrier's_range_across_methods": {"eV": 0.06, "percent_of_their_mean": 4}, "zero-point_change_eV": 0.02, "rates": {"100 °C": {"prefactor_THz": 1.0, "log10_of_the_rate_per_second": {"r²SCAN": -7.6, "HSE06": -7.7, "DD-PBE0": -7.8, "HISS": -8.5, "HSE06, relaxed": -7.7}, "range_in_decades": 0.9}, "250 °C": {"prefactor_THz": 1.2, "log10_of_the_rate_per_second": {"r²SCAN": -1.9, "HSE06": -2.0, "DD-PBE0": -2.1, "HISS": -2.6, "HSE06, relaxed": -2.0}, "range_in_decades": 0.6}, "400 °C": {"prefactor_THz": 1.2, "log10_of_the_rate_per_second": {"r²SCAN": 1.2, "HSE06": 1.2, "DD-PBE0": 1.1, "HISS": 0.7, "HSE06, relaxed": 1.2}, "range_in_decades": 0.5}}}]}, {"charge": "0", "start": {"vacant_O_site_in_the_perfect_film": {"its_metals_(and_how_many_O_each_has)": "Ga at 1.84 Å (4 O), Ga at 1.86 Å (4 O), In at 2.20 Å (6 O)", "Bader_charge_e": -1.32, "electron's_potential_energy_over_the_mean_at_O_eV": -0.48}, "trapped_electrons": {"of_the_highest_filled_level": "Ga with 3 O has 20% (and gains 0.73 e), Ga with 3 O has 15% (and gains 0.50 e)", "closest_of_those_metals": "Ga–Ga at 2.57 Å, against 3.08 in the perfect film"}}, "search": "14 relaxations at neighbouring places, 19 NEBs and 19 saddles", "ionising": "It can give electrons to the conduction band. In r²SCAN the lowest such way found has its top 1.80 eV over the start. That is only an upper bound, and has no rate, since the band lies well over its true edge at this k-point.", "hops": [{"hop": "the vacancy moves", "saddles_on_the_way": 2, "film's_change": {"furthest_move": "O by 2.92 Å", "move_over_0.5_Å": "2 O and 1 Ga", "bonds_broken": "3 In–O and 1 Zn–O", "bonds_made": "2 In–O and 2 Ga–O"}, "saddle": {"its_unstable_mode_moves_most": "O", "moving_O's_metals": "Ga at 1.86 Å (3 O), Ga at 1.90 Å (4 O), In at 2.19 Å (5 O)", "atoms_within_3.5_Å_of_the_moving_O_xyz": "O 0.00 0.00 0.00; Ga 1.13 1.18 -0.89; Ga 0.55 -1.80 -0.24; In -1.77 0.47 1.21; O -0.63 -2.24 -1.56; O 1.13 0.50 -2.68; O -0.92 -0.42 2.87; O -2.88 -1.17 0.35; O 0.08 -2.89 1.21; O -1.46 2.60 0.99; In -2.45 -1.13 -1.65; O 0.59 2.99 -1.00; In 2.70 0.67 1.86; O 2.31 -2.42 -0.54", "imaginary_wavenumber_cm⁻¹": 133}, "end": {"trapped_electrons": {"of_the_highest_filled_level": "In with 3 O has 31% (and gains 0.90 e), In with 5 O has 7% (and gains 0.20 e)", "closest_of_those_metals": "In–In at 2.88 Å, against 3.16 in the perfect film"}, "metals_about_the_emptied_site": "In2GaZn"}, "end_over_the_start_eV": {"r²SCAN": 0.1, "HSE06": 0.11, "DD-PBE0": 0.12, "HISS": 0.15, "HSE06, relaxed": 0.11}, "barrier_eV": {"r²SCAN": 1.14, "HSE06": 1.41, "DD-PBE0": 1.56, "HISS": 1.92, "HSE06, relaxed": 1.42}, "barrier's_range_across_methods": {"eV": 0.78, "percent_of_their_mean": 52}, "zero-point_change_eV": -0.07, "rates": {"100 °C": {"prefactor_THz": 210.0, "log10_of_the_rate_per_second": {"DD-PBE0": -6.7}}, "250 °C": {"prefactor_THz": 160.0, "log10_of_the_rate_per_second": {"DD-PBE0": -0.8}}, "400 °C": {"prefactor_THz": 150.0, "log10_of_the_rate_per_second": {"DD-PBE0": 2.5}}}, "notes": ["At the saddle, in r²SCAN, HSE06, HISS and relaxed HSE06, the highest filled level lies over the conduction edge or within 0.3 eV of it, so in a larger cell the band may take its electrons.", "At the saddle, in HISS, two electrons are unpaired, though the structure was found without spin.", "At the saddle, the program warns of gap_may_close in HISS."]}]}], "note_on_the_runs": "A run of rough relaxations has up to four, with the time of all and the steps of the longest.", "run_times": ["rough r²SCAN relaxations of a search, in our DFT code, 11 runs (167 atoms): 140 to 445 s each on 8 vCPUs (AMD EPYC).", "rough r²SCAN bands, with their saddles and descents, in our DFT code, 76 runs (167 atoms): 108 to 1,782 s each on 8 vCPUs (AMD EPYC, Intel Xeon).", "r²SCAN saddle search and single point, in our DFT code, 5 runs (167 atoms): 318 to 812 s each on 8 vCPUs (AMD EPYC).", "single points in HSE06, DD-PBE0, HISS, with the search for lower states, in our DFT code, 8 runs (167 atoms): 38 to 251 s each on one H200.", "HSE06 saddle search and single point, in our DFT code, 4 runs (167 atoms): 29 to 73 s each on one H200.", "r²SCAN relaxation and single point, in our DFT code, 4 runs (167 atoms): 192 to 354 s each on 8 vCPUs (AMD EPYC, Intel Xeon).", "HSE06 relaxation and single point, in our DFT code, 4 runs (167 atoms): 20 to 37 s each on one H200.", "the whole cell's rough r²SCAN force constants, by finite differences, in our DFT code, 6 runs (167 atoms): 153 to 189 s each on one H200."]}